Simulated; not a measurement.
{"material": "P2₁/c ZrO₂(110) on Pbcn CaB₂O₄(101)", "family": "junctions of semiconductors and insulators", "design": {"substrate": "CaB2O4", "film": "ZrO2", "fit": 1}, "method": "One abrupt interface between two stoichiometric slabs in vacuum, at 0 K, with the film strained to the substrate. Indices are on the axes of each space group's standard setting. Each crystal was relaxed beforehand in r²SCAN+rVV10 in VASP. The learned potential PET-MAD ranked its faces and endings, and with D3 chose the arrangement, and but for magnetic metals and some other magnets set the film's thinning and inner displacements and each slab's far face, which DFT holds as they are. r²SCAN+rVV10 in our DFT code (PAW, 480 eV, dipole correction) relaxed up to 6 Å on each side of the interface, and the same atoms of each slab alone, for up to three pairs of endings. The values are those of the pair with the highest work of separation less the cost of its two cuts, which is the potential's less what the bare slabs gain in DFT. Band edges are those of the unstrained bulk crystals in HSE06, plus any spin–orbit shift from r²SCAN in VASP, lined up by the atoms' potentials in each slab's middle, and followed to the interface along any field there.", "check_against_measurements": {"summary": "The valence offsets were compared with published measurements on 103 pairs, whatever face was measured, and the conduction offsets on 40, many of them derived from measured gaps. They were 0.91 and 0.93 eV off (root mean square). Half of the valence offsets were within 0.38 eV, but 19 missed by over 1 eV, and the worst by 3.9 eV. Sorted afterwards, those with a face that is said to be made neutral by a partly filled plane, or with a warning of a field, did no better than predicting no change, and those with a gap of over 6 eV were about 1.2 eV off. The work and the dipole are unchecked. About a fifth of the library was added after this comparison: most of its magnets, ordered alloys and semimetals, every crystal of over 24 atoms, and those with Pr, Nd or a noble gas.", "properties": {"valence offset": {"bar": "missed, with a mean error in a change of 0.92 eV, against a bar of 0.35 and 1.76 for predicting no change", "least_change_taken_as_resolved": "0.95 eV"}, "conduction offset": {"bar": "missed, with a mean error in a change of 0.70 eV, against a bar of 0.35 and 1.42 for predicting no change", "least_change_taken_as_resolved": "0.95 eV"}}}, "warnings": ["Only those faces of CaB₂O₄ that have small cells were tried, so it may have one of lower energy.", "Nothing tests how far the two crystals would react in time, or whether this interface could be grown. Other faces, endings or oxygen contents can give very different values."], "caution": "Some of these results are doubtful; see the notes after them.", "substrate": {"formula": "CaB2O4", "space_group": "Pbcn", "lattice_lengths_A": [11.622, 4.276, 6.104], "face": "(101)", "cells_in_the_ending": 1, "outer_planes_before_relaxing": "O, BO at 0.4 Å, BO₂ at 0.9 Å, Ca₂ at 1.4 Å (the cut goes through a plane of BO₂, and leaves it partly filled, with BO)", "on_the_relaxed_bare_face": "each element's outermost atom lies at a depth of 0.0 Å for O, 0.3 Å for B and 1.4 Å for Ca", "hse06_gap_eV": 7.22, "r2scan_rvv10_gap_without_spin_orbit_coupling_eV": 5.96, "spin_orbit_coupling_included": false, "bare_ionisation_energy_eV": 8.23, "bare_electron_affinity_eV": 1.01}, "film": {"formula": "ZrO2", "space_group": "P2_1/c", "lattice_lengths_A": [5.141, 5.22, 5.318], "face": "(110)", "cells_in_the_ending": 1, "outer_planes_before_relaxing": "ZrO₃, Zr at 0.5 Å, O at 0.8 Å, O at 1.5 Å", "on_the_relaxed_bare_face": "each element's outermost atom lies at a depth of 0.0 Å for O and 0.4 Å for Zr", "note": "The lattice lengths are the unstrained crystal's, and the bare levels the strained film's.", "hse06_gap_eV": 5.2, "r2scan_rvv10_gap_without_spin_orbit_coupling_eV": 4.13, "spin_orbit_coupling_included": true, "bare_ionisation_energy_eV": 6.9, "bare_electron_affinity_eV": 1.7}, "fit": "3 cells of ZrO₂(110) on 2 of CaB₂O₄(101), with [1-11] along [010], in 112.3 Å² and 376 atoms; the film is strained by +0.1% and −3.5% in the plane and +1.1% along its normal", "values": {"valence_offset_eV": 0.99, "conduction_offset_eV": -1.03, "work_of_separation_J_per_m2": 1.27, "shortest_distance_across_A": 1.37, "interface_dipole_eV": -0.34, "alignment": "straddling (type I), with the lower conduction edge in ZrO₂ and the higher valence edge in ZrO₂"}, "standard_errors": {}, "definitions": {"valence_offset_eV": "The film's valence edge less the substrate's.", "conduction_offset_eV": "The film's conduction edge less the substrate's.", "work_of_separation_J_per_m2": "The energy to part the interface into two relaxed slabs, with the film still strained.", "shortest_distance_across_A": "The shortest distance between an atom of the substrate and one of the film.", "interface_dipole_eV": "How far joining raises the film's levels against the substrate's, from where a common vacuum level puts them."}, "search": ["the learned potential PET-MAD, with D3's dispersion, relaxed 32 placings, and has a work of separation of 1.29 J/m² for this one", "CaB₂O₄ ends, before relaxing and in one cell of its face, in O, BO at 0.4 Å, BO₂ at 0.9 Å, Ca₂ at 1.4 Å (the cut goes through a plane of BO₂, and leaves it partly filled, with BO)", "ZrO₂ ends, before relaxing and in one cell of its face, in ZrO₃, Zr at 0.5 Å, O at 0.8 Å, O at 1.5 Å"], "other_endings": [], "bonding": "shortest distance across 1.37 Å (O–B, the film's atom first); contacts within 1.17 times their covalent radii and 0.7 Å of both atoms' shortest: O–B 0.9 per nm² at 1.37 Å, Zr–O 4.5 per nm² at 2.10–2.26 Å, O–Ca 3.6 per nm² at 2.36–2.69 Å, Zr–B 0.9 per nm² at 2.78 Å", "structure": {"cell_A": [[8.553, 0.0, 0.0], [0.0, 13.127, 0.0], [0.0, 0.0, 50.4]], "symbols": "O O B O O B Ca Ca B O O B O O O O B O O B Ca Ca B O O B O O O O B O O B Ca Ca B O O B O O O O B O O B Ca Ca B O O B O O O O B O O B Ca Ca B O O B O O O O B O O B Ca Ca B O O B O O O O B O O B Ca Ca B O O B O O O O B O O B Ca Ca B O O B O O O O B O O B Ca Ca B O O B O O O O B O O B Ca Ca B O O B O O O O B O O B Ca Ca B O O B O O O O B O O B Ca Ca B O O B O O O O B O O B Ca Ca B O O B O O O O B O O B Ca Ca B O O B O O O O O Zr Zr O O Zr Zr O O O O O O Zr Zr O O Zr Zr O O O O O O Zr Zr O O Zr Zr O O O O O O Zr Zr O O Zr Zr O O O O O O Zr Zr O O Zr Zr O O O O O O Zr Zr O O Zr Zr O O O O O O Zr Zr O O Zr Zr O O O O O O Zr Zr O O Zr Zr O O O O O O Zr Zr O O Zr Zr O O O O O O Zr Zr O O Zr Zr O O O O O O Zr Zr O O Zr Zr O O O O O O Zr Zr O O Zr Zr O O O O O O Zr Zr O O Zr Zr O O O O O O Zr Zr O O Zr Zr O O O O O O Zr Zr O O Zr Zr O O O", "substrate_atoms": 196, "positions_from_the_learned_potential_A": [[1.17, 4.68, 7.05], [3.66, 6.22, 6.76], [0.72, 5.92, 6.97], [1.52, 7.07, 7.19], [3.32, 10.49, 7.82], [2.88, 7.03, 7.52], [0.98, 9.24, 8.14], [1.18, 2.99, 8.32], [2.9, 11.54, 8.47], [3.29, 7.84, 8.52], [1.51, 11.69, 8.68], [0.76, 12.79, 9.0], [3.65, 12.58, 9.06], [3.22, 3.16, 9.36], [1.2, 0.9, 9.28], [0.71, 4.46, 10.05], [3.61, 4.31, 9.93], [2.85, 5.35, 10.39], [0.98, 9.19, 10.42], [1.47, 5.5, 10.57], [3.3, 7.85, 10.77], [3.1, 1.23, 10.75], [1.42, 10.18, 11.18], [1.03, 6.56, 11.2], [2.8, 10.27, 11.4], [3.56, 11.36, 11.79], [0.66, 11.15, 11.84], [1.15, 1.69, 12.07], [3.12, 12.55, 12.17], [3.61, 3.09, 12.47], [0.72, 2.87, 12.5], [1.47, 3.96, 12.93], [3.29, 7.72, 13.12], [2.85, 4.06, 13.12], [0.98, 6.39, 13.5], [1.16, 12.95, 13.5], [2.85, 8.72, 13.87], [3.29, 5.05, 13.88], [1.47, 8.81, 14.07], [0.72, 9.9, 14.49], [3.61, 9.68, 14.52], [3.13, 0.26, 14.81], [1.15, 11.09, 14.89], [0.67, 1.67, 15.17], [3.56, 1.45, 15.2], [2.81, 2.54, 15.63], [0.99, 6.3, 15.82], [1.42, 2.64, 15.83], [3.3, 4.97, 16.2], [3.11, 11.53, 16.2], [1.42, 7.3, 16.57], [0.99, 3.64, 16.58], [2.81, 7.39, 16.77], [3.56, 8.48, 17.19], [0.67, 8.27, 17.23], [1.15, 11.97, 17.51], [3.13, 9.67, 17.59], [3.61, 0.25, 17.87], [0.72, 0.03, 17.91], [1.47, 1.12, 18.33], [3.29, 4.88, 18.52], [2.85, 1.22, 18.53], [0.98, 3.55, 18.9], [1.16, 10.11, 18.9], [2.85, 5.88, 19.27], [3.29, 2.22, 19.28], [1.47, 5.97, 19.47], [0.72, 7.06, 19.89], [3.61, 6.85, 19.93], [3.08, 10.48, 20.28], [1.14, 8.24, 20.34], [0.59, 11.91, 20.54], [3.52, 11.69, 20.58], [2.75, 12.8, 20.9], [1.07, 3.36, 21.17], [1.38, 12.86, 21.17], [3.32, 2.01, 21.57], [3.14, 8.62, 21.62], [1.51, 4.46, 21.76], [0.97, 0.7, 21.96], [2.9, 4.6, 21.89], [3.64, 5.57, 22.54], [0.78, 5.46, 22.38], [1.35, 9.01, 23.09], [3.23, 6.74, 23.02], [3.84, 10.44, 23.5], [0.93, 10.2, 23.43], [1.68, 11.3, 23.82], [3.08, 1.64, 23.96], [3.04, 11.35, 24.16], [0.84, 0.5, 24.27], [1.28, 7.05, 24.28], [2.56, 2.8, 24.32], [3.46, 12.33, 24.99], [1.15, 2.85, 24.25], [0.33, 3.94, 24.51], [3.19, 3.96, 24.57], [0.72, 5.01, 25.21], [5.44, 4.68, 7.05], [7.94, 6.22, 6.76], [5.0, 5.92, 6.97], [5.79, 7.07, 7.19], [7.59, 10.49, 7.82], [7.16, 7.03, 7.52], [5.26, 9.24, 8.14], [5.45, 2.99, 8.32], [7.18, 11.54, 8.47], [7.57, 7.84, 8.52], [5.79, 11.69, 8.68], [5.03, 12.79, 9.0], [7.93, 12.58, 9.06], [7.49, 3.16, 9.36], [5.47, 0.9, 9.28], [4.99, 4.46, 10.05], [7.88, 4.31, 9.93], [7.12, 5.35, 10.39], [5.26, 9.19, 10.42], [5.75, 5.5, 10.57], [7.58, 7.85, 10.77], [7.38, 1.23, 10.75], [5.7, 10.18, 11.18], [5.31, 6.56, 11.2], [7.08, 10.27, 11.4], [7.83, 11.36, 11.79], [4.94, 11.15, 11.84], [5.42, 1.69, 12.07], [7.4, 12.55, 12.17], [7.88, 3.09, 12.47], [4.99, 2.87, 12.5], [5.74, 3.96, 12.93], [7.57, 7.72, 13.12], [7.13, 4.06, 13.12], [5.25, 6.39, 13.5], [5.44, 12.95, 13.5], [7.13, 8.72, 13.87], [7.57, 5.05, 13.88], [5.74, 8.81, 14.07], [4.99, 9.9, 14.49], [7.88, 9.68, 14.52], [7.4, 0.26, 14.81], [5.43, 11.09, 14.89], [4.95, 1.67, 15.17], [7.84, 1.45, 15.2], [7.09, 2.54, 15.63], [5.26, 6.3, 15.82], [5.7, 2.64, 15.83], [7.58, 4.97, 16.2], [7.39, 11.53, 16.2], [5.7, 7.3, 16.57], [5.26, 3.64, 16.58], [7.09, 7.39, 16.77], [7.84, 8.48, 17.19], [4.95, 8.27, 17.23], [5.43, 11.97, 17.51], [7.4, 9.67, 17.59], [7.88, 0.25, 17.87], [4.99, 0.03, 17.91], [5.74, 1.12, 18.33], [7.57, 4.88, 18.52], [7.13, 1.22, 18.53], [5.25, 3.55, 18.9], [5.44, 10.11, 18.9], [7.13, 5.88, 19.27], [7.57, 2.22, 19.28], [5.74, 5.97, 19.47], [4.99, 7.06, 19.89], [7.88, 6.85, 19.93], [7.32, 10.48, 20.31], [5.41, 8.23, 20.38], [4.9, 11.89, 20.52], [7.76, 11.69, 20.63], [7.02, 12.79, 21.03], [5.37, 3.33, 21.25], [5.63, 12.83, 21.24], [7.64, 2.08, 21.56], [7.39, 8.64, 21.68], [5.8, 4.45, 21.81], [5.13, 0.6, 22.07], [7.17, 4.74, 21.71], [7.94, 5.65, 22.41], [5.01, 5.35, 22.54], [5.65, 8.94, 23.4], [7.53, 6.73, 23.12], [8.09, 10.46, 23.33], [5.2, 10.16, 23.67], [6.0, 11.23, 24.12], [7.32, 1.49, 23.8], [7.38, 11.22, 24.24], [5.2, 0.56, 24.38], [5.53, 6.84, 24.34], [6.9, 2.64, 24.37], [7.97, 12.0, 25.14], [5.78, 2.7, 25.1], [3.69, 4.54, 25.69], [7.57, 3.84, 24.12], [3.8, 5.89, 25.63], [4.01, 5.05, 43.64], [2.74, 7.21, 43.59], [6.72, 6.41, 43.49], [1.95, 5.34, 43.28], [4.81, 7.01, 43.15], [0.06, 4.48, 43.36], [3.66, 2.2, 42.11], [4.66, 3.95, 41.97], [1.83, 1.35, 41.83], [2.59, 4.63, 41.59], [3.94, 8.16, 41.53], [5.28, 5.96, 41.41], [1.53, 2.53, 40.03], [0.22, 4.8, 39.96], [4.25, 3.69, 39.88], [5.06, 7.26, 39.73], [2.29, 4.54, 39.54], [3.38, 6.21, 39.22], [3.82, 8.63, 38.64], [2.11, 1.49, 38.21], [2.18, 7.57, 38.04], [5.87, 6.83, 37.9], [1.35, 5.62, 37.81], [2.84, 3.5, 37.77], [4.72, 4.46, 36.35], [3.36, 6.72, 36.31], [1.69, 1.14, 36.22], [2.53, 4.77, 36.09], [5.45, 6.48, 35.92], [0.89, 3.71, 35.49], [1.28, 6.15, 34.96], [2.42, 7.76, 34.53], [8.19, 5.09, 34.36], [3.32, 4.35, 34.22], [4.51, 7.52, 34.14], [6.0, 5.4, 34.1], [2.18, 1.99, 32.67], [0.82, 4.24, 32.63], [2.0, 7.41, 32.54], [5.69, 6.67, 32.41], [2.9, 4.0, 32.24], [4.05, 5.61, 31.81], [4.44, 8.05, 31.32], [8.45, 5.36, 30.91], [2.8, 7.03, 30.69], [6.5, 6.22, 30.57], [2.02, 5.06, 30.47], [3.47, 2.95, 30.43], [5.35, 3.87, 28.97], [4.17, 6.2, 28.86], [8.09, 5.17, 28.94], [3.2, 4.28, 28.79], [6.21, 6.03, 28.46], [1.56, 3.19, 28.16], [2.01, 5.65, 27.71], [3.4, 7.27, 27.13], [0.32, 4.54, 27.22], [3.97, 3.82, 26.81], [5.54, 7.32, 26.69], [6.74, 4.84, 26.86], [6.86, 0.67, 43.64], [5.59, 2.84, 43.59], [1.01, 2.04, 43.49], [4.8, 0.97, 43.28], [7.66, 2.63, 43.15], [2.91, 0.1, 43.36], [6.51, 10.95, 42.11], [7.51, 12.7, 41.97], [4.68, 10.1, 41.83], [5.44, 0.25, 41.59], [6.8, 3.78, 41.53], [8.13, 1.59, 41.41], [4.39, 11.28, 40.03], [3.07, 0.42, 39.96], [7.1, 12.44, 39.88], [7.92, 2.89, 39.73], [5.14, 0.17, 39.54], [6.23, 1.84, 39.22], [6.67, 4.25, 38.64], [4.96, 10.24, 38.21], [5.03, 3.2, 38.04], [0.16, 2.45, 37.9], [4.2, 1.25, 37.81], [5.69, 12.25, 37.77], [7.57, 0.09, 36.35], [6.21, 2.34, 36.31], [4.54, 9.89, 36.22], [5.38, 0.39, 36.09], [8.3, 2.1, 35.92], [3.74, 12.47, 35.49], [4.13, 1.78, 34.96], [5.27, 3.39, 34.53], [2.49, 0.72, 34.36], [6.18, 13.1, 34.22], [7.36, 3.15, 34.14], [0.3, 1.02, 34.1], [5.03, 10.74, 32.67], [3.67, 12.99, 32.63], [4.85, 3.04, 32.54], [8.54, 2.29, 32.41], [5.76, 12.75, 32.24], [6.9, 1.24, 31.81], [7.33, 3.67, 31.24], [2.71, 0.92, 30.84], [5.67, 2.62, 30.68], [0.77, 1.84, 30.52], [4.81, 0.68, 30.45], [6.33, 11.71, 30.43], [8.24, 12.64, 28.86], [6.78, 1.69, 28.89], [2.39, 0.76, 28.8], [5.96, 12.87, 28.71], [0.42, 1.5, 28.46], [4.15, 12.01, 28.38], [4.96, 0.95, 27.05], [5.99, 2.87, 27.19], [3.07, 13.07, 27.04], [6.52, 11.39, 27.4], [8.04, 2.63, 26.89], [1.03, 0.4, 26.66], [1.16, 9.42, 43.64], [8.44, 11.59, 43.59], [3.86, 10.79, 43.49], [7.65, 9.72, 43.28], [1.96, 11.38, 43.15], [5.77, 8.85, 43.36], [0.8, 6.58, 42.11], [1.81, 8.32, 41.97], [7.53, 5.72, 41.83], [8.29, 9.0, 41.59], [1.09, 12.53, 41.53], [2.43, 10.34, 41.41], [7.24, 6.9, 40.03], [5.92, 9.17, 39.96], [1.4, 8.07, 39.88], [2.21, 11.64, 39.73], [7.99, 8.92, 39.54], [0.52, 10.59, 39.22], [0.97, 13.0, 38.64], [7.81, 5.86, 38.21], [7.88, 11.95, 38.04], [3.01, 11.2, 37.9], [7.05, 10.0, 37.81], [8.54, 7.88, 37.77], [1.87, 8.84, 36.35], [0.51, 11.09, 36.31], [7.39, 5.52, 36.22], [8.23, 9.14, 36.09], [2.6, 10.85, 35.92], [6.59, 8.09, 35.49], [6.98, 10.53, 34.96], [8.12, 12.14, 34.53], [5.34, 9.47, 34.36], [0.47, 8.72, 34.22], [1.66, 11.9, 34.14], [3.15, 9.78, 34.1], [7.88, 6.36, 32.67], [6.52, 8.62, 32.63], [7.7, 11.79, 32.54], [2.84, 11.04, 32.41], [0.05, 8.38, 32.24], [1.2, 9.99, 31.81], [1.62, 12.4, 31.21], [5.6, 9.67, 30.96], [8.5, 11.31, 30.66], [3.58, 10.54, 30.59], [7.62, 9.47, 30.61], [0.68, 7.35, 30.38], [2.62, 8.22, 28.92], [0.95, 10.28, 28.92], [5.2, 9.43, 29.0], [0.58, 8.38, 28.25], [3.19, 10.24, 28.56], [7.26, 7.78, 28.39], [8.12, 9.54, 26.74], [0.1, 11.51, 27.12], [6.1, 9.24, 27.28], [1.56, 7.85, 26.48], [2.16, 11.25, 27.02], [4.02, 9.32, 26.82]], "relaxed_positions_A": [[1.17, 4.68, 7.05], [3.66, 6.22, 6.76], [0.72, 5.92, 6.97], [1.52, 7.07, 7.19], [3.32, 10.49, 7.82], [2.88, 7.03, 7.52], [0.98, 9.24, 8.14], [1.18, 2.99, 8.32], [2.9, 11.54, 8.47], [3.29, 7.84, 8.52], [1.51, 11.69, 8.68], [0.76, 12.79, 9.0], [3.65, 12.58, 9.06], [3.22, 3.16, 9.36], [1.2, 0.9, 9.28], [0.71, 4.46, 10.05], [3.61, 4.31, 9.93], [2.85, 5.35, 10.39], [0.98, 9.19, 10.42], [1.47, 5.5, 10.57], [3.3, 7.85, 10.77], [3.1, 1.23, 10.75], [1.42, 10.18, 11.18], [1.03, 6.56, 11.2], [2.8, 10.27, 11.4], [3.56, 11.36, 11.79], [0.66, 11.15, 11.84], [1.15, 1.69, 12.07], [3.12, 12.55, 12.17], [3.61, 3.09, 12.47], [0.72, 2.87, 12.5], [1.47, 3.96, 12.93], [3.29, 7.72, 13.12], [2.85, 4.06, 13.12], [0.98, 6.39, 13.5], [1.16, 12.95, 13.5], [2.85, 8.72, 13.87], [3.29, 5.05, 13.88], [1.47, 8.81, 14.07], [0.72, 9.9, 14.49], [3.61, 9.68, 14.52], [3.13, 0.26, 14.81], [1.15, 11.09, 14.89], [0.67, 1.67, 15.17], [3.56, 1.45, 15.2], [2.81, 2.54, 15.63], [0.99, 6.3, 15.82], [1.42, 2.64, 15.83], [3.3, 4.97, 16.2], [3.11, 11.53, 16.2], [1.42, 7.3, 16.57], [0.99, 3.64, 16.58], [2.81, 7.39, 16.77], [3.56, 8.48, 17.19], [0.67, 8.27, 17.23], [1.15, 11.97, 17.51], [3.13, 9.67, 17.59], [3.61, 0.25, 17.87], [0.72, 0.03, 17.91], [1.47, 1.12, 18.33], [3.29, 4.88, 18.52], [2.85, 1.22, 18.53], [0.98, 3.55, 18.9], [1.16, 10.11, 18.9], [2.85, 5.88, 19.27], [3.29, 2.22, 19.28], [1.47, 5.97, 19.47], [0.72, 7.06, 19.89], [3.61, 6.85, 19.93], [3.08, 10.48, 20.25], [1.15, 8.24, 20.32], [0.61, 11.89, 20.53], [3.52, 11.69, 20.56], [2.76, 12.8, 20.88], [1.05, 3.36, 21.18], [1.38, 12.86, 21.16], [3.34, 2.01, 21.58], [3.13, 8.63, 21.62], [1.52, 4.44, 21.77], [0.96, 0.69, 21.95], [2.91, 4.58, 21.83], [3.66, 5.58, 22.45], [0.77, 5.43, 22.41], [1.35, 9.0, 23.1], [3.24, 6.75, 22.91], [3.84, 10.43, 23.5], [0.92, 10.2, 23.41], [1.69, 11.31, 23.79], [3.15, 1.66, 23.93], [3.04, 11.36, 24.16], [0.86, 0.51, 24.27], [1.4, 7.03, 24.32], [2.63, 2.82, 24.29], [3.44, 12.33, 24.98], [1.22, 2.87, 24.29], [0.38, 3.94, 24.54], [3.31, 3.99, 24.5], [0.77, 5.02, 25.24], [5.44, 4.68, 7.05], [7.94, 6.22, 6.76], [5.0, 5.92, 6.97], [5.79, 7.07, 7.19], [7.59, 10.49, 7.82], [7.16, 7.03, 7.52], [5.26, 9.24, 8.14], [5.45, 2.99, 8.32], [7.18, 11.54, 8.47], [7.57, 7.84, 8.52], [5.79, 11.69, 8.68], [5.03, 12.79, 9.0], [7.93, 12.58, 9.06], [7.49, 3.16, 9.36], [5.47, 0.9, 9.28], [4.99, 4.46, 10.05], [7.88, 4.31, 9.93], [7.12, 5.35, 10.39], [5.26, 9.19, 10.42], [5.75, 5.5, 10.57], [7.58, 7.85, 10.77], [7.38, 1.23, 10.75], [5.7, 10.18, 11.18], [5.31, 6.56, 11.2], [7.08, 10.27, 11.4], [7.83, 11.36, 11.79], [4.94, 11.15, 11.84], [5.42, 1.69, 12.07], [7.4, 12.55, 12.17], [7.88, 3.09, 12.47], [4.99, 2.87, 12.5], [5.74, 3.96, 12.93], [7.57, 7.72, 13.12], [7.13, 4.06, 13.12], [5.25, 6.39, 13.5], [5.44, 12.95, 13.5], [7.13, 8.72, 13.87], [7.57, 5.05, 13.88], [5.74, 8.81, 14.07], [4.99, 9.9, 14.49], [7.88, 9.68, 14.52], [7.4, 0.26, 14.81], [5.43, 11.09, 14.89], [4.95, 1.67, 15.17], [7.84, 1.45, 15.2], [7.09, 2.54, 15.63], [5.26, 6.3, 15.82], [5.7, 2.64, 15.83], [7.58, 4.97, 16.2], [7.39, 11.53, 16.2], [5.7, 7.3, 16.57], [5.26, 3.64, 16.58], [7.09, 7.39, 16.77], [7.84, 8.48, 17.19], [4.95, 8.27, 17.23], [5.43, 11.97, 17.51], [7.4, 9.67, 17.59], [7.88, 0.25, 17.87], [4.99, 0.03, 17.91], [5.74, 1.12, 18.33], [7.57, 4.88, 18.52], [7.13, 1.22, 18.53], [5.25, 3.55, 18.9], [5.44, 10.11, 18.9], [7.13, 5.88, 19.27], [7.57, 2.22, 19.28], [5.74, 5.97, 19.47], [4.99, 7.06, 19.89], [7.88, 6.85, 19.93], [7.33, 10.47, 20.32], [5.42, 8.23, 20.37], [4.91, 11.9, 20.5], [7.78, 11.68, 20.64], [7.03, 12.78, 21.03], [5.38, 3.31, 21.24], [5.64, 12.83, 21.25], [7.64, 2.08, 21.57], [7.38, 8.62, 21.73], [5.81, 4.42, 21.82], [5.14, 0.59, 22.08], [7.17, 4.71, 21.73], [7.93, 5.62, 22.45], [5.04, 5.34, 22.52], [5.64, 8.9, 23.45], [7.52, 6.7, 23.13], [8.09, 10.45, 23.3], [5.19, 10.12, 23.69], [5.98, 11.21, 24.09], [7.34, 1.48, 23.8], [7.37, 11.22, 24.21], [5.22, 0.55, 24.41], [5.55, 6.76, 24.42], [6.93, 2.63, 24.38], [7.96, 12.01, 25.11], [5.79, 2.69, 25.09], [3.54, 4.7, 25.65], [7.62, 3.83, 24.16], [3.49, 6.05, 25.52], [3.92, 5.12, 43.64], [2.65, 7.28, 43.59], [6.63, 6.48, 43.48], [1.86, 5.41, 43.28], [4.73, 7.08, 43.15], [-0.02, 4.55, 43.36], [3.57, 2.27, 42.11], [4.57, 4.02, 41.97], [1.74, 1.42, 41.83], [2.5, 4.7, 41.59], [3.86, 8.23, 41.52], [5.19, 6.03, 41.41], [1.45, 2.6, 40.03], [0.13, 4.86, 39.96], [4.16, 3.76, 39.88], [4.98, 7.33, 39.73], [2.2, 4.61, 39.54], [3.29, 6.28, 39.22], [3.73, 8.7, 38.64], [2.02, 1.56, 38.21], [2.09, 7.64, 38.03], [5.78, 6.9, 37.9], [1.26, 5.69, 37.81], [2.75, 3.57, 37.77], [4.63, 4.53, 36.35], [3.27, 6.79, 36.31], [1.6, 1.21, 36.22], [2.44, 4.84, 36.08], [5.36, 6.55, 35.91], [0.8, 3.78, 35.49], [1.19, 6.22, 34.96], [2.33, 7.83, 34.53], [8.11, 5.16, 34.35], [3.24, 4.42, 34.22], [4.42, 7.59, 34.13], [5.91, 5.47, 34.09], [2.09, 2.06, 32.67], [0.73, 4.31, 32.63], [1.91, 7.48, 32.54], [5.6, 6.74, 32.41], [2.82, 4.07, 32.24], [3.96, 5.68, 31.81], [4.35, 8.12, 31.32], [8.36, 5.41, 30.92], [2.72, 7.1, 30.7], [6.4, 6.3, 30.57], [1.92, 5.12, 30.47], [3.39, 3.01, 30.42], [5.26, 3.95, 28.95], [4.07, 6.28, 28.9], [7.97, 5.15, 28.96], [3.1, 4.35, 28.8], [6.1, 6.07, 28.49], [1.53, 3.26, 28.1], [1.87, 5.76, 27.8], [3.3, 7.36, 27.18], [0.24, 4.62, 27.23], [3.91, 4.05, 26.79], [5.39, 7.34, 26.71], [6.69, 4.94, 26.82], [6.77, 0.74, 43.64], [5.5, 2.91, 43.59], [0.93, 2.11, 43.48], [4.71, 1.04, 43.28], [7.58, 2.7, 43.15], [2.83, 0.17, 43.36], [6.42, 11.02, 42.11], [7.42, 12.77, 41.97], [4.59, 10.17, 41.83], [5.35, 0.32, 41.59], [6.71, 3.85, 41.52], [8.04, 1.66, 41.41], [4.3, 11.35, 40.03], [2.98, 0.49, 39.96], [7.01, 12.51, 39.88], [7.83, 2.96, 39.73], [5.05, 0.24, 39.54], [6.14, 1.91, 39.22], [6.58, 4.32, 38.64], [4.87, 10.31, 38.21], [4.94, 3.27, 38.03], [0.08, 2.52, 37.9], [4.11, 1.32, 37.81], [5.6, 12.32, 37.77], [7.48, 0.16, 36.35], [6.12, 2.41, 36.31], [4.45, 9.96, 36.22], [5.29, 0.46, 36.08], [8.21, 2.17, 35.91], [3.65, 12.54, 35.49], [4.04, 1.85, 34.96], [5.18, 3.46, 34.53], [2.4, 0.79, 34.35], [6.09, 13.17, 34.22], [7.27, 3.22, 34.13], [0.21, 1.09, 34.09], [4.94, 10.81, 32.67], [3.58, 13.06, 32.63], [4.76, 3.11, 32.54], [8.45, 2.36, 32.41], [5.67, 12.82, 32.24], [6.81, 1.31, 31.81], [7.22, 3.74, 31.26], [2.63, 0.99, 30.84], [5.58, 2.69, 30.68], [0.69, 1.94, 30.5], [4.72, 0.74, 30.43], [6.25, 11.77, 30.42], [8.16, 12.72, 28.86], [6.69, 1.78, 28.88], [2.3, 0.8, 28.81], [5.89, 12.95, 28.72], [0.35, 1.58, 28.46], [4.09, 12.08, 28.36], [4.87, 1.04, 27.03], [5.91, 2.95, 27.17], [2.99, 13.15, 27.04], [6.44, 11.47, 27.41], [7.95, 2.71, 26.9], [0.96, 0.48, 26.64], [1.07, 9.49, 43.64], [8.35, 11.66, 43.59], [3.78, 10.86, 43.48], [7.56, 9.79, 43.28], [1.87, 11.45, 43.15], [5.68, 8.92, 43.36], [0.72, 6.65, 42.11], [1.72, 8.39, 41.97], [7.44, 5.79, 41.83], [8.2, 9.07, 41.59], [1.0, 12.6, 41.52], [2.34, 10.41, 41.41], [7.15, 6.97, 40.03], [5.83, 9.24, 39.96], [1.31, 8.14, 39.88], [2.12, 11.71, 39.73], [7.9, 8.99, 39.54], [0.44, 10.66, 39.22], [0.88, 13.07, 38.64], [7.73, 5.93, 38.21], [7.8, 12.02, 38.03], [2.93, 11.27, 37.9], [6.96, 10.07, 37.81], [8.45, 7.95, 37.77], [1.78, 8.91, 36.35], [0.42, 11.16, 36.31], [7.3, 5.59, 36.22], [8.14, 9.21, 36.08], [2.51, 10.92, 35.91], [6.5, 8.16, 35.49], [6.89, 10.6, 34.96], [8.04, 12.21, 34.53], [5.25, 9.54, 34.35], [0.39, 8.79, 34.22], [1.57, 11.97, 34.13], [3.06, 9.85, 34.09], [7.79, 6.43, 32.67], [6.44, 8.69, 32.63], [7.61, 11.86, 32.54], [2.75, 11.11, 32.41], [-0.03, 8.45, 32.24], [1.11, 10.06, 31.81], [1.52, 12.48, 31.2], [5.52, 9.74, 30.95], [8.41, 11.38, 30.66], [3.51, 10.65, 30.58], [7.53, 9.52, 30.59], [0.59, 7.4, 30.36], [2.53, 8.32, 28.95], [0.86, 10.37, 28.91], [5.12, 9.47, 28.99], [0.48, 8.44, 28.28], [3.11, 10.33, 28.57], [7.16, 7.81, 28.35], [8.02, 9.61, 26.76], [0.02, 11.57, 27.13], [6.0, 9.29, 27.28], [1.45, 7.93, 26.52], [2.08, 11.33, 27.01], [3.93, 9.39, 26.81]], "largest_force_eV_per_A": 0.058}, "notes_on_the_results": {"warnings": ["CaB₂O₄'s bare levels, and so the dipole, are those of its partly filled plane, and may be far from a real surface's. So may the line-up, where the crystals hardly bond.", "The joined cell has rearranged, moving an atom of O in CaB₂O₄ by 2.1 Å and an atom of O in ZrO₂ by 1.3 Å, and another search could end elsewhere.", "The crystals have begun to react or mix, and the values include that. These atoms have lost at least half of their shortest bonds to their own crystal, and are bonded to the other: 1 O of CaB₂O₄ (from B to Zr)."]}, "run_times": ["structure search with the learned potential PET-MAD and D3 (376 atoms): 2,882 s on 16 vCPUs (AMD EPYC).", "r²SCAN+rVV10 potentials and edges of a bulk crystal in our DFT code, 2 runs (12 to 28 atoms): 6 to 9 s each on 16 vCPUs (AMD EPYC).", "HSE06 band edges of a bulk crystal in our DFT code (28 atoms): 10 s on 60 vCPUs (AMD EPYC).", "HSE06 band edges of a bulk crystal in our DFT code (12 atoms): 7 s on 16 vCPUs (AMD EPYC).", "r²SCAN+rVV10 relaxation of a slab in our DFT code, 3 runs (180 to 376 atoms): 96 to 3,037 s each on 16 vCPUs (AMD EPYC, Intel Xeon).", "r²SCAN+rVV10 single point of a slab in our DFT code (376 atoms): 244 s on 60 vCPUs (AMD EPYC).", "r²SCAN+rVV10 single point of a slab in our DFT code, 2 runs (180 to 196 atoms): 242 to 358 s each on 16 vCPUs (Intel Xeon)."]}